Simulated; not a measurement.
{"formula": "Mg11In13", "space_group": "Cmmm", "property": "plasma frequency and Fermi velocity", "method": {"name": "r²SCAN", "program": "The DFT code and BoltzTraP2 26.3.1", "known_error": "In our tests on 28 metals, its plasma frequencies missed the measured ones by 13% in the median and were mostly too high, most of all in the magnets Fe and FeSn, at 1.7 and 2.6 times the measured."}, "caution": "Some of these results are doubtful; see the notes after them.", "structure": {"cell": {"a": 17.766, "b": 19.424, "c": 3.201}, "sites": [["Mg", "2a", 0, 0, 0], ["Mg", "4g", 0.2411, 0, 0], ["Mg", "4i", 0, 0.1725, 0], ["Mg", "4i", 0, 0.349, 0], ["Mg", "8p", 0.2423, 0.1694, 0], ["In", "2c", 0.5, 0, 0.5], ["In", "8q", 0.1205, 0.0849, 0.5], ["In", "8q", 0.122, 0.2549, 0.5], ["In", "8q", 0.1411, 0.4146, 0.5]], "relaxed_in": "r²SCAN", "starting_structure": "a guess, made by putting other elements into another crystal's structure, and relaxing or resizing it with learned potentials"}, "values": {"plasma_frequency_eV": null, "rms_fermi_velocity_1e5_m_per_s": null, "resistivity_times_mean_free_path_1e-16_ohm_m2": null}, "ground_state": {"method": "r²SCAN", "program": "dft", "energy_above_hull_meV_per_atom": 5, "magnetic_order": "none"}, "notes_on_the_results": {"notes": ["The sums over the Fermi surface are at 300 K, without spin–orbit coupling. The plasma frequency is Drude's, unscreened. All electrons are taken to have one mean free path λ, which isn't calculated. Correlations that make electrons heavier are left out. The figures below failed a check, so they are only a guide, and aren't given as values.", "The plasma frequency is 7.62 eV along b, 7.35 along c and 6.14 along a, with a root mean square of 7.07. The root-mean-square velocity is 11.1 × 10⁵ m/s. On their own k-mesh, these sums have 0.36 states per eV and atom at the Fermi level.", "The resistivity times λ is 10.6 × 10⁻¹⁶ Ω m² along b, 11.0 along c and 14.4 along a, with a harmonic mean of 11.8.", "These figures aren't quite converged: between the two densest k-meshes that were used, the lowest, the middle and the highest plasma frequency differ by 0.25, 0.32 and 0.33 eV, and their root mean square by 4%.", "These figures fail our check of the slopes at some points, where the interpolated ones are about 7% too shallow."]}, "run_times": {"this_property": ["r²SCAN single point with band energies, 21 runs (24 atoms, 96 k-points): from 13 s (bands at 35 k-points) to 9.5 min (bands at 1,266 k-points) on 16 vCPUs, summing to 58 min.", "BoltzTraP2, band interpolation and Boltzmann transport, 5 runs (24 atoms): from 8 s (14 bands, 35 irreducible k-points) to 21 s (14 bands, 1,197 irreducible k-points) on 4 vCPUs (AMD EPYC), summing to 63 s.", "BoltzTraP2, band interpolation and Boltzmann transport, 2 runs (24 atoms, 14 bands): 53 s (3,280 irreducible k-points) and 4.7 min (8,862 irreducible k-points) on 32 vCPUs.", "Together these used 18 vCPU-hours."]}}